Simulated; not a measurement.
{"property": "cleavage", "host": "CdTe", "host_structure": "zinc-blende", "plane": "(1 1 1)", "series": ["The cleavage of zinc-blende CdTe", "The cleavage of zinc-blende crystals on (1 1 1)"], "definition": "The work of separation is the energy to part the crystal at a cut, per unit area, and so is the sum of the two new faces' energies. The rigid one moves the two sides apart with no atom relaxed, and the traction is its slope with the opening. The cut is the one with the lowest relaxed work that was found in the plane's own cell, and the lowest work also counts any wider cell that was searched. Griffith's toughness is the stress intensity at which a sharp mode-I crack on this plane releases the lowest work, by anisotropic elasticity in plane strain. It is given as a range over the directions of the crack's front. It leaves out lattice trapping and plastic flow, so a ductile metal's real toughness is far higher. The z axis is the plane's normal, so a slab's upper face is (1 1 1).", "method": "r²SCAN in VASP 6.6.1 (a patched build), on 10 atoms that are 18.9 Å thick, in a cell of 4.63 × 4.63 Å at 60°, with about 12.5 Å of vacuum once they're apart. The learned potential PET-MAD ranked 3 cuts of the plane's own cell, and searched the lowest for other forms, in 62 relaxations from shakes and bursts of heat. It searched 1 doubled cell and the 2×2 one likewise, for reconstructions and stepped cuts, in 3538 more. r²SCAN then relaxed the starts that are listed, and every value and structure here is DFT's. No atom was added or removed, and a reconstruction of a longer period would be missed. Proposed forms in which a layer peels off were left out, since in a metastable crystal they begin another phase. So were clean faces on which the search's heat or hard shakes had put an atom on another element's site, or sunk one metal below another, which takes diffusion. The slab's middle, with 2 of its atoms, was held as in the crystal. The rest was relaxed on 25 k-points, and the energy is on 64 k-points, with Gaussian smearing of 0.1 eV and, where its faces differ, a dipole correction. A relaxation had that only if the slab has a gap and its two vacuum levels differ by over 1 eV. The closed cell has the same points in the plane, and its cut was opened by lengthening its third vector, with fewer points along that as it opens. All values are from plane waves to 600 eV and the PAW datasets Cd_GW and Te (but Te_GW in HSE06). Stresses were corrected for the basis's Pulay stress. Moments, parallel on each face, were tried on the atoms that lose bonds, in the rigid cut and in any low slab with a gap under 0.6 eV. A magnetic state is given if it's over 4 meV lower, so where moments are just setting in, a traction can be too high by a few per cent of the peak. PBEsol and r²SCAN+rVV10 repeated the key energies, and the traction at r²SCAN's peak, as single points on its structures, strained to their own lattices, but for r²SCAN+rVV10, which is on r²SCAN's. HSE06 repeated the relaxed work on the unstrained structures and 12 k-points, with r²SCAN's change to the finer mesh added. The other functionals had the starting moments of r²SCAN's magnetic states, and tried no others. Bader's charges are from critic2. Neighbours are listed out to 3.46 Å, or to 1.22 times the nearest one's distance if that is more, and gaps are those on the k-mesh. There is no spin–orbit coupling, zero-point motion or temperature.", "known_errors": "On the cases calculated so far, the main method missed its check against published measurements, most of them taken from abstracts or at second hand: Griffith's toughness was off by 31% (0.18 MPa√m) at the median of 37 measured planes of brittle crystals, and too low in 25, and the order was right in 92% of the pairs whose measurements differ by over 30%. The plane of lowest toughness was one that is seen to cleave most readily in 36 of 47 crystals. In a sample of planes, a finer k-mesh or a thicker slab moved the work by under 1%, but by 3% where a face reconstructs deeply. Single points in a second code, our DFT code, on the same structures gave most works within 2%, and all within about 4%. With dispersion a slab still attracts its images: twice the vacuum raised such functionals' works by up to 0.013 J/m², which is 3% of a layered crystal's. A harder search of the wider cells was then added wherever a wider form competes, except in metallic elements, but such a plane may have a still lower one. The traction is that of the cut of the lowest rigid work, and on the learned potential another cut's peak is over 10% lower in 4% of planes.", "doubts": ["Some of these results are doubtful; see the notes after them."], "rigid_work_of_separation_J_per_m2": {"r2SCAN": 1.6, "PBEsol": 1.501, "r2SCAN+rVV10": 1.778}, "relaxed_work_of_separation_J_per_m2": {"r2SCAN": 1.44, "PBEsol": 1.326, "r2SCAN+rVV10": 1.586, "HSE06": 1.501}, "relaxed_work_of_separation_in_a_wider_cell_J_per_m2": {"r2SCAN": 0.758, "PBEsol": 0.748, "r2SCAN+rVV10": 0.931, "HSE06": 0.721}, "agreement_on_the_lowest_work": "The methods span 0.21 J/m², or 27% of their mean size.", "peak_traction_GPa": {"r2SCAN": 8.02, "PBEsol": 8.04, "r2SCAN+rVV10": 8.57}, "agreement_on_the_traction": "The methods span 0.55 GPa, or 7% of their mean size.", "opening_at_the_peak_r2SCAN_ang": 0.64, "Griffith_toughness_r2SCAN_MPa_sqrt_m": [0.183, 0.186], "stiffness_along_the_normal_r2SCAN_GPa": 67, "cut": {"bonds_broken_in_the_cell": "1 Cd–Te of 2.84 Å", "outermost_atoms": "1 Cd on the upper face and 1 Te on the lower", "gap_between_its_atomic_planes_ang": 2.84, "bonds_broken_per_nm2": 5.4, "rigid_work_per_broken_bond_r2SCAN_eV": 1.86}, "perfect_crystal_r2SCAN": {"space_group": "F-43m (216)", "conventional_cell_to_which_the_indices_refer": {"a_ang": 6.554}, "gap_eV": 1.16, "atoms": [{"element": "Te", "neighbours_ang": "4 Cd at 2.838", "bader_charge_e": -0.6}, {"element": "Cd", "neighbours_ang": "4 Te at 2.838", "bader_charge_e": 0.6}]}, "rigid_opening_r2SCAN": {"columns": ["opening_ang", "energy_J_per_m2", "traction_GPa", "gap_eV", "largest_moment_muB"], "rows": ["0 | 0.0 | 0.0 | 1.16 | –", "0.15 | 0.035 | 4.24 | 1.1 | –", "0.3 | 0.117 | 6.54 | 0.98 | –", "0.45 | 0.225 | 7.64 | 0.81 | –", "0.6 | 0.343 | 8.01 | 0.63 | –", "0.64 | 0.375 | 8.02 | 0.58 | –", "0.8 | 0.502 | 7.84 | 0.37 | –", "1.05 | 0.69 | 7.04 | 0.09 | –", "1.4 | 0.912 | 5.66 | 0.0 | –", "1.9 | 1.147 | 3.7 | 0.0 | –", "2.6 | 1.331 | 1.73 | 0.0 | –", "3.6 | 1.437 | 0.64 | 0.0 | –", "apart | 1.6 | – | 0.0 | 0.08"]}, "starts_on_the_coarser_mesh_r2SCAN": [{"start": "the rigid cut", "work_J_per_m2": 1.49}, {"start": "the potential's lowest", "work_J_per_m2": 1.44, "ended": "as the one given"}, {"start": "a shake of the best", "work_J_per_m2": 1.44}, {"start": "the potential's lowest", "cells": 4, "cut": "another, which is stepped", "work_J_per_m2": 0.76, "ended": "as the one given"}, {"start": "the potential's lowest", "cells": 4, "cut": "another, which is stepped", "work_J_per_m2": 1.1}, {"start": "the potential's lowest", "cells": 2, "work_J_per_m2": 1.27}, {"start": "a shake of the best", "cells": 4, "cut": "another, which is stepped", "work_J_per_m2": 0.76}], "relaxed_slab_r2SCAN": {"slab_gap_eV": 0.0, "work_function_eV": {"upper_face": 3.4, "lower_face": 6.42}, "outermost_atoms_of_the_upper_face": [{"element": "Te", "depth_ang": 0.0, "moved_outwards_ang": 0.23, "moved_sideways_ang": 0.1, "neighbours_ang": "3 Cd at 2.775, 1 Cd at 3.008", "bader_charge_e": -0.52}, {"element": "Cd", "depth_ang": 0.73, "moved_outwards_ang": -1.45, "moved_sideways_ang": 0.1, "neighbours_ang": "3 Te at 2.775, 1 Cd at 3.454", "bader_charge_e": 0.5}], "outermost_atoms_of_the_lower_face": [{"element": "Te", "depth_ang": 0.0, "moved_outwards_ang": 0.11, "moved_sideways_ang": 0.01, "neighbours_ang": "3 Cd at 2.832", "bader_charge_e": -0.49}, {"element": "Cd", "depth_ang": 0.93, "moved_outwards_ang": 0.13, "moved_sideways_ang": 0.01, "neighbours_ang": "3 Te at 2.832, 1 Te at 2.958", "bader_charge_e": 0.57}], "structure": {"cell_ang": [[4.634, 0.0, 0.0], [2.317, 4.013, 0.0], [0.0, 0.0, 28.6]], "atoms_ang": ["Te 2.314 1.329 6.142", "Cd 4.631 2.667 7.070", "Te 4.632 2.668 10.028", "Cd 6.949 4.006 10.859", "Te 6.951 4.013 13.817", "Cd 9.268 5.351 14.763", "Te 9.260 5.349 17.706", "Cd 11.575 6.690 18.606", "Te 11.601 6.586 21.613", "Cd 13.917 7.923 20.878"]}}, "slab_in_the_wider_cell_r2SCAN": {"cell": "9.27 × 9.27 Å at 60°", "sort": "a stepped cut, which shares the atoms otherwise between the sides", "slab_gap_eV": 0.61, "ionisation_energy_of_the_highest_filled_level_which_may_be_a_surface_state_eV": {"upper_face": 5.06, "lower_face": 5.27}, "outermost_atoms_of_the_upper_face": [{"element": "Cd", "depth_ang": 0.0, "neighbours_ang": "2 Te at 2.741, 1 Te at 2.883", "bader_charge_e": 0.55}, {"element": "Te", "depth_ang": 0.02, "neighbours_ang": "2 Cd at 2.740, 1 Cd at 2.850", "bader_charge_e": -0.5}, {"element": "Te", "depth_ang": 0.02, "neighbours_ang": "2 Cd at 2.740, 1 Cd at 2.850", "bader_charge_e": -0.5}, {"element": "Te", "depth_ang": 0.06, "neighbours_ang": "1 Cd at 2.867, 3 Cd at 2.884", "bader_charge_e": -0.64}], "outermost_atoms_of_the_lower_face": [{"element": "Cd", "depth_ang": 0.0, "neighbours_ang": "3 Te at 2.796", "bader_charge_e": 0.63}, {"element": "Te", "depth_ang": 0.85, "neighbours_ang": "3 Cd at 2.787", "bader_charge_e": -0.55}, {"element": "Te", "depth_ang": 1.06, "neighbours_ang": "1 Cd at 2.795, 1 Cd at 2.881, 2 Cd at 2.932", "bader_charge_e": -0.65}, {"element": "Cd", "depth_ang": 1.87, "neighbours_ang": "4 Te at 2.879", "bader_charge_e": 0.66}, {"element": "Cd", "depth_ang": 2.11, "neighbours_ang": "1 Te at 2.787, 1 Te at 2.819, 2 Te at 2.932", "bader_charge_e": 0.58}], "structure": {"cell_ang": [[9.268, 0.0, 0.0], [4.634, 8.026, 0.0], [0.0, 0.0, 31.4]], "atoms_ang": ["Cd 2.313 4.016 7.997", "Cd 6.947 6.691 9.865", "Cd 9.091 2.587 10.107", "Cd 11.573 6.887 10.107", "Te 2.306 1.431 9.060", "Te 4.548 5.315 9.060", "Te 6.939 1.345 8.844", "Te 9.338 5.311 9.054", "Cd 4.788 2.587 10.108", "Cd 9.268 8.027 13.817", "Cd 11.585 4.013 13.817", "Cd 13.902 8.027 13.817", "Te 4.636 2.675 12.921", "Te 6.950 6.689 12.739", "Te 9.265 2.675 12.919", "Te 11.584 6.692 12.919", "Cd 6.951 4.013 13.817", "Cd 11.585 9.364 17.601", "Cd 13.902 5.351 17.601", "Cd 16.219 9.364 17.601", "Te 6.951 4.013 16.655", "Te 9.268 8.027 16.655", "Te 11.585 4.013 16.655", "Te 13.902 8.027 16.655", "Cd 9.268 5.351 17.601", "Cd 13.910 10.680 21.430", "Cd 16.206 6.697 21.435", "Cd 18.542 10.699 21.368", "Te 9.271 5.349 20.468", "Te 11.593 9.360 20.427", "Te 13.909 5.349 20.430", "Te 16.224 9.360 20.430", "Cd 11.608 6.694 21.430", "Cd 16.049 12.138 24.290", "Cd 18.544 7.813 24.293", "Cd 21.042 12.140 24.293", "Te 11.829 6.821 24.268", "Te 13.910 10.425 24.268", "Te 15.990 6.822 24.274", "Te 18.546 10.697 24.235"]}}, "notes_on_the_results": {"doubts": ["From either of two starts, a single point for PBEsol's value kept under half the moments of the state that it repeats, so it may be another magnetic state's.", "The narrow slab's relaxation reaches its held middle, whose bonds changed by up to 4.3% and whose forces reach 0.3 eV/Å. So a thicker slab may give a lower work.", "The narrow slab relaxed without the dipole correction, though its faces' levels differ by 3.0 eV. With it its ions would move a little, and those levels with them.", "The cut's two faces differ, and charge or a field can pass between them through so thin a slab. The work may then depend on its thickness. The rigid cut has no gap, as is usual for a polar cut, whose work may be much lower with a stepped cut in a larger cell than was searched."]}, "run_times": ["r²SCAN relaxation of the crystal, in VASP (2 atoms): 207 s on 16 vCPUs (AMD EPYC).", "a search of cuts and their faces on the learned potential PET-MAD (10 atoms): 82 s on 16 vCPUs (Intel Xeon).", "r²SCAN relaxation of a slab, in VASP, 4 runs (10 to 20 atoms): 299 to 610 s each on 16 vCPUs (AMD EPYC).", "r²SCAN trial of moments, in VASP, 5 runs (10 to 20 atoms): 420 to 2,249 s each on 16 vCPUs (AMD EPYC, Intel Xeon).", "r²SCAN relaxation of a slab, from a shake, in VASP (10 atoms): 611 s on 16 vCPUs (AMD EPYC).", "r²SCAN single point of the closed cell, in VASP, 2 runs (10 atoms): 53 to 132 s each on 16 vCPUs (AMD EPYC, Intel Xeon).", "r²SCAN single point of a slab, in VASP, 3 runs (10 atoms): 276 to 1,023 s each on 16 vCPUs (AMD EPYC, Intel Xeon).", "r²SCAN single point of a partly opened cut, in VASP, 11 runs (10 atoms): 93 to 642 s each on 16 vCPUs (AMD EPYC, Intel Xeon).", "PBEsol relaxation of the crystal, in VASP (2 atoms): 34 s on 16 vCPUs (AMD EPYC).", "PBEsol single point of the closed cell, in VASP (10 atoms): 46 s on 16 vCPUs (AMD EPYC).", "PBEsol single point of a slab, in VASP, 3 runs (10 atoms): 238 to 670 s each on 16 vCPUs (AMD EPYC, Intel Xeon).", "PBEsol single point of a partly opened cut, in VASP (10 atoms): 44 s on 16 vCPUs (AMD EPYC).", "r²SCAN+rVV10 single point of the closed cell, in VASP (10 atoms): 106 s on 16 vCPUs (Intel Xeon).", "r²SCAN+rVV10 single point of a slab, in VASP, 2 runs (10 atoms): 233 to 1,173 s each on 16 vCPUs (AMD EPYC, Intel Xeon).", "r²SCAN+rVV10 single point of a partly opened cut, in VASP (10 atoms): 422 s on 16 vCPUs (AMD EPYC).", "HSE06 single point of the closed cell, in VASP (10 atoms): 521 s on 32 vCPUs (AMD EPYC).", "HSE06 single point of a slab, in VASP, 3 runs (10 to 40 atoms): 1,241 to 3,475 s each on 32 vCPUs (AMD EPYC, Intel Xeon).", "a search of faces in a wider cell on the learned potential PET-MAD, 5 runs (20 to 40 atoms): 655 to 5,779 s each on 16 vCPUs (AMD EPYC).", "r²SCAN relaxation of a slab, in VASP, 3 runs (40 atoms): 2,451 to 5,919 s each on 32 vCPUs (AMD EPYC, Intel Xeon).", "r²SCAN relaxation of a slab, from a shake, in VASP (40 atoms): 3,242 s on 32 vCPUs (AMD EPYC).", "r²SCAN single point of a slab, in VASP, 4 runs (40 atoms): 639 to 7,460 s each on 32 vCPUs (AMD EPYC, Intel Xeon).", "PBEsol single point of a slab, in VASP, 2 runs (40 atoms): 1,882 to 3,064 s each on 32 vCPUs (AMD EPYC).", "r²SCAN+rVV10 single point of a slab, in VASP, 2 runs (40 atoms): 3,500 to 4,903 s each on 32 vCPUs (AMD EPYC).", "r²SCAN phonons and stiffness of the unstrained crystal, in VASP (32 atoms): 2,375 s on 32 vCPUs (AMD EPYC)."]}